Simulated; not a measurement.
{"formula": "Y2RhIrGe2", "space_group": "Pmc2_1", "property": "Bader charges", "method": {"name": "r²SCAN, with Bader's analysis of the density", "program": "our DFT code", "known_error": "In our tests on over 100 crystals, our DFT code's and VASP's mean charges of an element differed by 0.01 e in the median, and by about 0.3 e at most, in perchlorates, where our DFT code's match a calculation with all the electrons."}, "notes": ["A Bader charge is not an oxidation state: in a salt it's usually smaller, and in an alloy it also counts how the atoms share the space.", "Our own script averages the atoms' charges, and gives any maximum of the density on a bond between two like atoms of a non-metal or metalloid to those atoms.", "Electrons between the atoms, as in an electride, count as an atom's unless the density has a maximum there.", "The values leave out spin–orbit coupling."], "structure": {"cell": {"a": 4.296, "b": 7.559, "c": 6.904}, "sites": [["Y", "2a", 0, 0.0559, 0], ["Y", "2b", 0.5, 0.4439, 0.0055], ["Rh", "2a", 0, 0.317, 0.3488], ["Ir", "2b", 0.5, 0.1841, 0.6623], ["Ge", "2a", 0, 0.3564, 0.7117], ["Ge", "2b", 0.5, 0.1428, 0.2956]], "relaxed_in": "r²SCAN", "starting_structure": "a guess, made by putting other elements into another crystal's structure, and relaxing or resizing it with learned potentials"}, "values": {"mean_charges_e": {"Y": 1.7, "Rh": -1.08, "Ir": -1.49, "Ge": -0.41}, "mean_basin_volumes_Å3": {"Y": 14.8, "Rh": 21.6, "Ir": 24.3, "Ge": 18.4}}, "ground_state": {"method": "r²SCAN", "program": "our DFT code", "energy_above_hull_meV_per_atom": 0, "magnetic_order": "none"}, "run_times": {"this_property": ["Our DFT code, r²SCAN single point with Bader charges (12 atoms, 400 k-points): 22 s on 16 vCPUs (AMD EPYC)."]}}